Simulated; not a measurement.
{"material": "Pbam PbZrO₃(100) on I-42d CuGaTe₂(110)", "family": "junctions of semiconductors and insulators", "design": {"substrate": "CuGaTe2", "film": "PbZrO3", "fit": 1}, "method": "One abrupt interface between two stoichiometric slabs in vacuum, at 0 K, with the film strained to the substrate. Indices are on the axes of each space group's standard setting. Each crystal was relaxed beforehand in r²SCAN+rVV10 in VASP. The learned potential PET-MAD ranked its faces and endings, and with D3 chose the arrangement, and but for magnetic metals and some other magnets set the film's thinning and inner displacements and each slab's far face, which DFT holds as they are. r²SCAN+rVV10 in our DFT code (PAW, 480 eV, dipole correction) relaxed up to 6 Å on each side of the interface, and the same atoms of each slab alone, for up to three pairs of endings. The values are those of the pair with the highest work of separation less the cost of its two cuts, which is the potential's less what the bare slabs gain in DFT. Band edges are those of the unstrained bulk crystals in HSE06, plus any spin–orbit shift from r²SCAN in VASP, lined up by the atoms' potentials in each slab's middle, and followed to the interface along any field there.", "check_against_measurements": {"summary": "The valence offsets were compared with published measurements on 103 pairs, whatever face was measured, and the conduction offsets on 40, many of them derived from measured gaps. They were 0.91 and 0.93 eV off (root mean square). Half of the valence offsets were within 0.38 eV, but 19 missed by over 1 eV, and the worst by 3.9 eV. Sorted afterwards, those with a face that is said to be made neutral by a partly filled plane, or with a warning of a field, did no better than predicting no change, and those with a gap of over 6 eV were about 1.2 eV off. The work and the dipole are unchecked. About a fifth of the library was added after this comparison: most of its magnets, ordered alloys and semimetals, every crystal of over 24 atoms, and those with Pr, Nd or a noble gas.", "properties": {"valence offset": {"bar": "missed, with a mean error in a change of 0.92 eV, against a bar of 0.35 and 1.76 for predicting no change", "least_change_taken_as_resolved": "0.95 eV"}, "conduction offset": {"bar": "missed, with a mean error in a change of 0.70 eV, against a bar of 0.35 and 1.42 for predicting no change", "least_change_taken_as_resolved": "0.95 eV"}}}, "known_limit": "Our DFT code often warns that a k-mesh, which is shifted off Γ, lacks the crystal's symmetry. For 107 bulk crystals with that warning, the HSE06 gaps were within 0.1 eV of VASP's. Its effect on the slabs is untested.", "warnings": ["Only those faces of PbZrO₃ that have small cells were tried, so it may have one of lower energy.", "Nothing tests how far the two crystals would react in time, or whether this interface could be grown. Other faces, endings or oxygen contents can give very different values."], "caution": "Some of these results are doubtful; see the notes after them.", "substrate": {"formula": "CuGaTe2", "space_group": "I-42d", "lattice_lengths_A": [6.003, 6.003, 11.971], "face": "(110)", "cells_in_the_ending": 1, "outer_planes_before_relaxing": "CuGaTe₂, CuGaTe₂ at 2.2 Å", "on_the_relaxed_bare_face": "each element's outermost atom lies at a depth of 0.0 Å for Te, 0.9 Å for Ga and 0.9 Å for Cu", "hse06_gap_eV": 1.2, "r2scan_rvv10_gap_without_spin_orbit_coupling_eV": 0.78, "spin_orbit_coupling_included": true, "bare_ionisation_energy_eV": 4.98, "bare_electron_affinity_eV": 3.78}, "film": {"formula": "PbZrO3", "space_group": "Pbam", "lattice_lengths_A": [5.88, 11.804, 8.193], "face": "(100)", "cells_in_the_ending": 1, "outer_planes_before_relaxing": "O₂, Pb₂Zr₂ at 0.4 Å, O₆ at 1.7 Å, O₂ at 1.9 Å (the cut goes through a plane of Pb₃Zr₄O₃, and leaves it partly filled, with Pb₂Zr₂O)", "on_the_relaxed_bare_face": "each element's outermost atom lies at a depth of 0.0 Å for O, 0.5 Å for Zr and 0.7 Å for Pb", "note": "The lattice lengths are the unstrained crystal's, and the bare levels the strained film's.", "hse06_gap_eV": 3.53, "r2scan_rvv10_gap_without_spin_orbit_coupling_eV": 3.12, "spin_orbit_coupling_included": true, "bare_ionisation_energy_eV": 5.55, "bare_electron_affinity_eV": 2.01}, "fit": "1 cell of PbZrO₃(100) on 2 of CuGaTe₂(110), with [001] along [1-10], in 101.6 Å² and 228 atoms; the film is strained by +3.6% and +1.4% in the plane and −1.7% along its normal", "values": {"valence_offset_eV": -1.37, "conduction_offset_eV": 0.96, "work_of_separation_J_per_m2": 0.63, "shortest_distance_across_A": 1.88, "interface_dipole_eV": -0.8, "alignment": "straddling (type I), with the lower conduction edge in CuGaTe₂ and the higher valence edge in CuGaTe₂"}, "standard_errors": {"work_of_separation_J_per_m2": 0.03, "valence_offset_eV": 0.07, "conduction_offset_eV": 0.07, "interface_dipole_eV": 0.09, "shortest_distance_across_A": 0.01}, "definitions": {"valence_offset_eV": "The film's valence edge less the substrate's.", "conduction_offset_eV": "The film's conduction edge less the substrate's.", "work_of_separation_J_per_m2": "The energy to part the interface into two relaxed slabs, with the film still strained.", "shortest_distance_across_A": "The shortest distance between an atom of the substrate and one of the film.", "interface_dipole_eV": "How far joining raises the film's levels against the substrate's, from where a common vacuum level puts them.", "standard_errors": "Rough allowances for tied endings, a field in a slab, charge in r²SCAN's bands or a semimetal's gap on the k-mesh. They aren't statistical, and leave out the method's own error."}, "search": ["the learned potential PET-MAD, with D3's dispersion, relaxed 32 placings of 2 pairs of endings, and has a work of separation of 0.63 J/m² for this one", "CuGaTe₂ ends, before relaxing and in one cell of its face, in CuGaTe₂, CuGaTe₂ at 2.2 Å", "PbZrO₃ ends, before relaxing and in one cell of its face, in O₂, Pb₂Zr₂ at 0.4 Å, O₆ at 1.7 Å, O₂ at 1.9 Å (the cut goes through a plane of Pb₃Zr₄O₃, and leaves it partly filled, with Pb₂Zr₂O)"], "other_endings": ["in the same DFT with PbZrO₃ ending in PbO₂, PbZr₂ at 0.4 Å, O₆ at 1.7 Å, O₂ at 1.9 Å (the cut goes through a plane of Pb₂Zr₄O₂, and leaves it partly filled, with PbZr₂O₂), which ranks 0.02 J/m² behind: valence offset −1.23 eV, conduction offset +1.10 eV, dipole −0.62 eV and work of separation 0.58 J/m², with a bare ionisation energy of 5.59 eV for PbZrO₃ and O–Ga nearest across (its joined cell's furthest atom, of Pb, moved 1.26 Å; less sure, for a rearranged joined cell)", "another pair of endings ties with the first, in this ranking or in the potential's alone, so its values could have come first"], "bonding": "shortest distance across 1.88 Å (O–Ga, the film's atom first); contacts within 1.17 times their covalent radii and 0.7 Å of both atoms' shortest: O–Ga 1.0 per nm² at 1.88 Å, O–Cu 1.0 per nm² at 2.03 Å, Zr–Te 2.0 per nm² at 3.36–3.39 Å", "structure": {"cell_A": [[4.911, 6.925, 0.0], [-9.765, 6.925, 0.0], [0.0, 0.0, 57.6]], "symbols": "Te Cu Ga Te Te Cu Ga Te Te Cu Ga Te Te Cu Ga Te Te Cu Ga Te Te Cu Ga Te Te Cu Ga Te Te Cu Ga Te Te Cu Ga Te Te Cu Ga Te Te Cu Ga Te Te Cu Ga Te Te Cu Ga Te Te Cu Ga Te Te Cu Ga Te Te Cu Ga Te Te Cu Ga Te Te Cu Ga Te Te Cu Ga Te Te Cu Ga Te Te Cu Ga Te Te Cu Ga Te O O Zr Zr Pb Pb O O O O O O O O O Pb Pb O Zr Zr Zr Zr O Pb Pb O O O O O O O O O O Pb Pb O Zr Zr Zr Zr O Pb Pb O O O O O O O O O O Pb Pb O Zr Zr Zr Zr O Pb Pb O O O O O O O O O O Pb Pb O Zr Zr Zr Zr O Pb Pb O O O O O O O O O O Pb Pb O Zr Zr Zr Zr O Pb Pb O O O O O O O O O O Pb Pb O Zr Zr Zr Zr O Pb Pb O O O O O O O O O Pb Pb Zr Zr O O", "substrate_atoms": 88, "positions_from_the_learned_potential_A": [[-0.09, 2.7, 6.93], [2.1, 3.82, 7.62], [4.43, 7.13, 7.59], [2.34, 6.11, 6.65], [-6.1, 9.44, 9.09], [1.43, 6.84, 8.94], [-3.67, 10.45, 9.13], [-1.1, 6.15, 9.18], [2.49, 6.08, 11.18], [-0.0, 0.01, 11.24], [-7.31, 10.37, 11.24], [-0.03, 2.58, 11.29], [-1.23, 6.02, 13.31], [-1.21, 3.46, 13.36], [-6.1, 6.92, 13.36], [-6.06, 9.56, 13.41], [0.04, 2.64, 15.44], [2.46, 3.46, 15.49], [0.0, 0.0, 15.49], [2.43, 6.02, 15.53], [-6.12, 9.48, 17.56], [-6.1, 6.92, 17.61], [-1.21, 3.46, 17.61], [-1.18, 6.1, 17.66], [2.49, 6.1, 19.68], [0.0, 0.0, 19.73], [2.46, 3.46, 19.73], [-0.02, 2.56, 19.78], [-1.23, 6.02, 21.8], [-1.21, 3.46, 21.85], [-6.1, 6.92, 21.85], [-6.06, 9.56, 21.9], [0.04, 2.63, 23.92], [-7.3, 10.36, 23.99], [-9.76, 6.93, 23.98], [2.46, 5.99, 24.03], [-6.19, 9.52, 26.16], [1.43, 6.66, 26.3], [-1.28, 3.42, 26.07], [-1.11, 6.05, 26.11], [2.3, 6.3, 28.71], [4.37, 7.25, 27.68], [1.93, 4.04, 27.65], [-0.23, 2.76, 28.4], [-2.51, 9.63, 6.93], [-5.24, 3.82, 7.62], [-2.91, 7.13, 7.59], [-5.0, 6.11, 6.65], [1.24, 9.44, 9.09], [-5.91, 6.84, 8.94], [-1.24, 3.53, 9.13], [-8.44, 6.15, 9.18], [-4.85, 6.08, 11.18], [-2.43, 6.94, 11.24], [0.03, 10.37, 11.24], [-2.46, 9.5, 11.29], [-3.66, 12.94, 13.31], [-3.64, 10.39, 13.36], [1.24, 6.92, 13.36], [-3.63, 2.64, 13.41], [-2.39, 9.56, 15.44], [0.03, 10.39, 15.49], [-2.43, 6.92, 15.49], [-4.9, 6.02, 15.53], [1.22, 9.48, 17.56], [1.24, 6.92, 17.61], [-3.64, 10.39, 17.61], [-8.52, 6.1, 17.66], [-4.85, 6.1, 19.68], [-2.43, 6.92, 19.73], [0.03, 10.39, 19.73], [-2.45, 9.48, 19.78], [-3.66, 12.94, 21.8], [-3.64, 10.39, 21.85], [1.24, 6.92, 21.85], [-3.63, 2.64, 21.9], [-2.41, 9.57, 23.91], [0.02, 10.38, 23.98], [-2.41, 6.93, 24.0], [-4.91, 6.03, 24.03], [1.23, 9.3, 25.94], [-6.13, 6.93, 26.08], [-3.71, 10.43, 26.05], [-8.57, 6.16, 26.21], [-4.74, 6.03, 28.04], [-2.3, 6.89, 28.19], [-4.8, 3.44, 28.02], [-2.39, 9.5, 28.13], [-1.64, 1.22, 50.95], [0.71, 4.8, 50.91], [-0.56, 3.18, 50.44], [1.87, 6.52, 50.42], [-9.38, 6.8, 50.3], [-6.49, 9.78, 50.19], [0.68, 2.06, 49.48], [3.3, 5.67, 49.44], [-4.56, 10.52, 49.26], [-6.62, 7.75, 49.29], [0.74, 7.39, 49.19], [-1.66, 3.9, 49.12], [-1.66, 9.49, 48.77], [-4.4, 5.18, 49.01], [-9.0, 6.44, 48.07], [-3.75, 8.7, 48.12], [-6.42, 4.75, 49.43], [-6.9, 10.16, 47.84], [-0.43, 8.27, 47.7], [-2.97, 4.84, 47.73], [-5.34, 11.68, 47.68], [-7.71, 8.18, 47.65], [-1.9, 6.68, 47.57], [-1.68, 1.34, 47.4], [0.73, 4.71, 47.33], [-3.8, 2.78, 47.31], [3.22, 5.85, 46.45], [0.48, 2.11, 46.5], [-1.43, 4.2, 46.25], [0.58, 7.01, 46.26], [-6.55, 7.46, 46.21], [-4.14, 10.59, 46.4], [-4.08, 5.35, 46.02], [-1.4, 9.08, 45.97], [-1.95, 1.48, 45.1], [-1.64, 6.46, 45.11], [-4.17, 3.06, 45.07], [1.06, 4.55, 44.95], [-5.33, 6.49, 44.86], [-2.89, 9.94, 44.86], [-0.45, 3.03, 44.78], [1.99, 6.48, 44.77], [-3.82, 8.02, 44.68], [-9.06, 6.53, 44.56], [-6.52, 9.93, 44.52], [-6.83, 4.94, 44.54], [0.75, 1.87, 43.57], [3.49, 5.74, 43.57], [-4.34, 10.48, 43.37], [-6.32, 7.69, 43.38], [0.69, 7.23, 43.38], [-1.58, 4.01, 43.37], [-1.64, 9.37, 43.17], [-4.38, 5.5, 43.17], [-8.74, 6.3, 42.2], [-4.13, 8.24, 42.22], [-6.5, 4.71, 42.18], [-6.83, 10.14, 42.06], [-0.44, 8.21, 41.97], [-2.88, 4.76, 41.97], [-5.32, 11.67, 41.88], [-7.77, 8.22, 41.88], [-1.95, 6.68, 41.8], [-1.62, 1.24, 41.67], [0.75, 4.77, 41.63], [-3.86, 2.84, 41.65], [3.24, 5.9, 40.68], [0.5, 2.03, 40.68], [-1.44, 4.23, 40.48], [0.55, 7.01, 40.49], [-6.46, 7.47, 40.49], [-4.19, 10.68, 40.48], [-4.13, 5.33, 40.28], [-1.39, 9.2, 40.28], [-1.95, 1.48, 39.31], [-1.64, 6.46, 39.33], [-4.17, 3.06, 39.29], [1.06, 4.55, 39.17], [-5.33, 6.49, 39.08], [-2.89, 9.94, 39.08], [-0.45, 3.03, 38.99], [1.99, 6.48, 38.99], [-3.82, 8.02, 38.9], [-9.06, 6.53, 38.78], [-6.52, 9.93, 38.74], [-6.83, 4.94, 38.76], [0.75, 1.87, 37.79], [3.49, 5.74, 37.79], [-4.34, 10.48, 37.59], [-6.32, 7.69, 37.6], [0.69, 7.23, 37.6], [-1.58, 4.01, 37.59], [-1.64, 9.37, 37.39], [-4.38, 5.5, 37.39], [-8.74, 6.3, 36.42], [-4.13, 8.24, 36.44], [-6.5, 4.71, 36.4], [-6.83, 10.14, 36.28], [-0.44, 8.21, 36.19], [-2.88, 4.76, 36.19], [-5.32, 11.67, 36.1], [-7.77, 8.22, 36.1], [-1.95, 6.68, 36.02], [-1.6, 1.31, 35.86], [0.77, 4.86, 35.8], [-3.93, 2.87, 35.88], [3.17, 5.89, 34.97], [0.54, 1.89, 34.76], [-1.44, 4.16, 34.75], [0.55, 7.04, 34.72], [-6.44, 7.37, 34.77], [-4.28, 10.71, 34.57], [-4.01, 5.33, 34.45], [-1.46, 9.04, 34.48], [-2.01, 1.52, 33.61], [-1.72, 6.55, 33.62], [-4.11, 3.06, 33.52], [1.01, 4.64, 33.37], [-5.34, 6.5, 33.39], [-2.83, 9.97, 33.26], [-0.4, 3.09, 33.14], [2.02, 6.56, 33.2], [-3.85, 7.95, 33.13], [-9.02, 6.92, 32.8], [-6.18, 10.55, 32.81], [-6.58, 4.74, 33.06], [0.45, 1.89, 31.86], [3.58, 5.78, 32.21], [-4.18, 10.35, 31.72], [-6.28, 7.22, 31.69], [0.77, 7.37, 31.77], [-1.77, 3.93, 31.8], [-1.64, 9.08, 31.57], [-4.27, 5.38, 31.5], [-4.26, 8.27, 30.79], [-6.54, 5.19, 30.71], [-0.43, 8.09, 30.47], [-2.83, 4.7, 30.42], [-1.69, 6.44, 30.08], [0.77, 9.84, 29.7]], "relaxed_positions_A": [[-0.09, 2.7, 6.93], [2.1, 3.82, 7.62], [4.43, 7.13, 7.59], [2.34, 6.11, 6.65], [-6.1, 9.44, 9.09], [1.43, 6.84, 8.94], [-3.67, 10.45, 9.13], [-1.1, 6.15, 9.18], [2.49, 6.08, 11.18], [0.0, 0.01, 11.24], [-7.31, 10.37, 11.24], [-0.03, 2.58, 11.29], [-1.23, 6.02, 13.31], [-1.21, 3.46, 13.36], [-6.1, 6.92, 13.36], [-6.06, 9.56, 13.41], [0.04, 2.64, 15.44], [2.46, 3.46, 15.49], [0.0, 0.0, 15.49], [2.43, 6.02, 15.53], [-6.12, 9.48, 17.56], [-6.1, 6.92, 17.61], [-1.21, 3.46, 17.61], [-1.18, 6.1, 17.66], [2.49, 6.1, 19.68], [0.0, 0.0, 19.73], [2.46, 3.46, 19.73], [-0.02, 2.56, 19.78], [-1.23, 6.02, 21.8], [-1.21, 3.46, 21.85], [-6.1, 6.92, 21.85], [-6.06, 9.56, 21.9], [0.04, 2.64, 23.93], [-7.3, 10.35, 23.98], [-9.76, 6.94, 23.96], [2.46, 5.99, 24.03], [-6.19, 9.52, 26.14], [1.43, 6.7, 26.3], [-1.27, 3.42, 26.09], [-1.09, 6.05, 26.12], [2.33, 6.31, 28.7], [4.43, 7.23, 27.72], [1.98, 4.03, 27.67], [-0.2, 2.74, 28.42], [-2.51, 9.63, 6.93], [-5.24, 3.82, 7.62], [-2.91, 7.13, 7.59], [-5.0, 6.11, 6.65], [1.24, 9.44, 9.09], [-5.91, 6.84, 8.94], [-1.24, 3.53, 9.13], [-8.44, 6.15, 9.18], [-4.85, 6.08, 11.18], [-2.43, 6.94, 11.24], [0.03, 10.37, 11.24], [-2.46, 9.5, 11.29], [-3.66, 12.94, 13.31], [-3.64, 10.39, 13.36], [1.24, 6.92, 13.36], [-3.63, 2.64, 13.41], [-2.39, 9.56, 15.44], [0.03, 10.39, 15.49], [-2.43, 6.92, 15.49], [-4.9, 6.02, 15.53], [1.22, 9.48, 17.56], [1.24, 6.92, 17.61], [-3.64, 10.39, 17.61], [-8.52, 6.1, 17.66], [-4.85, 6.1, 19.68], [-2.43, 6.92, 19.73], [0.03, 10.39, 19.73], [-2.45, 9.48, 19.78], [-3.66, 12.94, 21.8], [-3.64, 10.39, 21.85], [1.24, 6.92, 21.85], [-3.63, 2.64, 21.9], [-2.41, 9.57, 23.9], [0.02, 10.38, 23.98], [-2.41, 6.93, 24.0], [-4.9, 6.02, 24.02], [1.24, 9.3, 25.96], [-6.14, 6.94, 26.06], [-3.7, 10.43, 26.03], [-8.56, 6.16, 26.19], [-4.77, 6.05, 28.04], [-2.33, 6.91, 28.18], [-4.83, 3.46, 28.03], [-2.43, 9.52, 28.13], [-1.65, 1.23, 50.96], [0.7, 4.81, 50.92], [-0.56, 3.19, 50.45], [1.86, 6.53, 50.43], [-9.38, 6.81, 50.31], [-6.5, 9.79, 50.2], [0.68, 2.07, 49.49], [3.3, 5.68, 49.45], [-4.56, 10.53, 49.27], [-6.62, 7.76, 49.3], [0.73, 7.4, 49.2], [-1.66, 3.91, 49.13], [-1.67, 9.5, 48.78], [-4.4, 5.19, 49.02], [-9.0, 6.45, 48.08], [-3.75, 8.71, 48.13], [-6.42, 4.76, 49.44], [-6.9, 10.17, 47.85], [-0.44, 8.28, 47.71], [-2.98, 4.85, 47.74], [-5.34, 11.69, 47.69], [-7.72, 8.19, 47.66], [-1.91, 6.69, 47.58], [-1.69, 1.35, 47.41], [0.73, 4.72, 47.34], [-3.81, 2.79, 47.31], [3.21, 5.86, 46.46], [0.48, 2.12, 46.51], [-1.44, 4.21, 46.26], [0.57, 7.02, 46.27], [-6.55, 7.47, 46.22], [-4.15, 10.6, 46.41], [-4.08, 5.36, 46.02], [-1.4, 9.09, 45.98], [-1.95, 1.49, 45.1], [-1.65, 6.47, 45.12], [-4.17, 3.07, 45.08], [1.05, 4.56, 44.96], [-5.34, 6.5, 44.87], [-2.89, 9.95, 44.87], [-0.46, 3.04, 44.78], [1.99, 6.49, 44.78], [-3.83, 8.03, 44.69], [-9.06, 6.54, 44.57], [-6.53, 9.94, 44.53], [-6.83, 4.95, 44.55], [0.74, 1.88, 43.58], [3.49, 5.75, 43.58], [-4.34, 10.48, 43.38], [-6.33, 7.7, 43.39], [0.69, 7.24, 43.39], [-1.59, 4.02, 43.38], [-1.65, 9.38, 43.18], [-4.39, 5.51, 43.18], [-8.75, 6.31, 42.21], [-4.13, 8.25, 42.23], [-6.51, 4.72, 42.19], [-6.83, 10.15, 42.07], [-0.44, 8.22, 41.98], [-2.89, 4.77, 41.98], [-5.32, 11.68, 41.89], [-7.77, 8.23, 41.89], [-1.95, 6.69, 41.81], [-1.63, 1.25, 41.68], [0.75, 4.78, 41.64], [-3.87, 2.85, 41.66], [3.24, 5.91, 40.69], [0.5, 2.04, 40.69], [-1.44, 4.24, 40.49], [0.55, 7.02, 40.5], [-6.47, 7.48, 40.5], [-4.19, 10.69, 40.49], [-4.13, 5.34, 40.29], [-1.39, 9.21, 40.29], [-1.95, 1.49, 39.32], [-1.65, 6.47, 39.34], [-4.17, 3.07, 39.3], [1.05, 4.56, 39.18], [-5.34, 6.5, 39.09], [-2.89, 9.95, 39.09], [-0.46, 3.04, 39.0], [1.99, 6.49, 39.0], [-3.83, 8.03, 38.91], [-9.06, 6.54, 38.79], [-6.53, 9.94, 38.75], [-6.83, 4.95, 38.77], [0.74, 1.88, 37.8], [3.49, 5.75, 37.79], [-4.34, 10.48, 37.6], [-6.33, 7.7, 37.61], [0.69, 7.24, 37.6], [-1.59, 4.02, 37.6], [-1.65, 9.38, 37.4], [-4.39, 5.51, 37.4], [-8.75, 6.31, 36.43], [-4.13, 8.25, 36.45], [-6.51, 4.72, 36.4], [-6.83, 10.15, 36.29], [-0.44, 8.22, 36.2], [-2.89, 4.77, 36.2], [-5.32, 11.68, 36.11], [-7.77, 8.23, 36.11], [-1.95, 6.69, 36.03], [-1.62, 1.33, 35.87], [0.77, 4.87, 35.81], [-3.94, 2.88, 35.88], [3.18, 5.9, 34.97], [0.53, 1.88, 34.76], [-1.44, 4.15, 34.76], [0.55, 7.04, 34.73], [-6.44, 7.37, 34.8], [-4.28, 10.71, 34.58], [-4.0, 5.34, 34.45], [-1.47, 9.03, 34.47], [-2.03, 1.53, 33.61], [-1.72, 6.57, 33.63], [-4.1, 3.08, 33.52], [1.01, 4.64, 33.38], [-5.34, 6.51, 33.4], [-2.84, 9.99, 33.27], [-0.4, 3.11, 33.15], [2.01, 6.58, 33.21], [-3.85, 7.96, 33.14], [-9.04, 6.93, 32.85], [-6.18, 10.57, 32.84], [-6.56, 4.73, 33.07], [0.41, 1.88, 31.87], [3.58, 5.8, 32.22], [-4.18, 10.36, 31.74], [-6.29, 7.24, 31.71], [0.74, 7.38, 31.79], [-1.79, 3.94, 31.82], [-1.67, 9.06, 31.56], [-4.27, 5.4, 31.5], [-4.26, 8.28, 30.83], [-6.56, 5.23, 30.73], [-0.44, 8.09, 30.48], [-2.84, 4.7, 30.44], [-1.69, 6.43, 30.04], [0.76, 9.85, 29.7]], "largest_force_eV_per_A": 0.064}, "notes_on_the_results": {"warnings": ["PbZrO₃'s bare levels, and so the dipole, are those of its partly filled plane, and may be far from a real surface's. So may the line-up, where the crystals hardly bond."]}, "run_times": ["structure search with the learned potential PET-MAD and D3 (228 atoms): 600 s on 16 vCPUs (Intel Xeon).", "r²SCAN+rVV10 potentials and edges of a bulk crystal in our DFT code, 2 runs (8 to 40 atoms): 8 to 16 s each on 16 vCPUs (AMD EPYC, Intel Xeon).", "HSE06 band edges of a bulk crystal in our DFT code (8 atoms): 24 s on 16 vCPUs (Intel Xeon).", "HSE06 band edges of a bulk crystal in our DFT code (40 atoms): 50 s on 60 vCPUs (AMD EPYC).", "r²SCAN+rVV10 relaxation of a slab in our DFT code, 5 runs (88 to 228 atoms): 107 to 2,514 s each on 16 vCPUs (AMD EPYC).", "r²SCAN+rVV10 single point of a slab in our DFT code, 2 runs (228 atoms): 342 to 412 s each on 60 vCPUs (AMD EPYC).", "r²SCAN+rVV10 single point of a slab in our DFT code, 3 runs (88 to 140 atoms): 89 to 139 s each on 16 vCPUs (AMD EPYC)."]}